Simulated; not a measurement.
{"material": "I4/mmm La₂O₂Te(101) on I4/mmm OsAl₂(101)", "family": "junctions of semiconductors and insulators", "design": {"substrate": "OsAl2", "film": "La2O2Te", "fit": 1}, "method": "One abrupt interface between two stoichiometric slabs in vacuum, at 0 K, with the film strained to the substrate. Indices are on the axes of each space group's standard setting. Each crystal was relaxed beforehand in r²SCAN+rVV10 in VASP. The learned potential PET-MAD ranked its faces and endings, and with D3 chose the arrangement, and but for magnetic metals and some other magnets set the film's thinning and inner displacements and each slab's far face, which DFT holds as they are. r²SCAN+rVV10 in our DFT code (PAW, 480 eV, dipole correction) relaxed up to 6 Å on each side of the interface, and the same atoms of each slab alone, for up to three pairs of endings. The values are those of the pair with the highest work of separation less the cost of its two cuts, which is the potential's less what the bare slabs gain in DFT. Band edges are those of the unstrained bulk crystals in HSE06, plus any spin–orbit shift from r²SCAN in VASP, lined up by the atoms' potentials in each slab's middle, and followed to the interface along any field there.", "check_against_measurements": {"summary": "The valence offsets were compared with published measurements on 103 pairs, whatever face was measured, and the conduction offsets on 40, many of them derived from measured gaps. They were 0.91 and 0.93 eV off (root mean square). Half of the valence offsets were within 0.38 eV, but 19 missed by over 1 eV, and the worst by 3.9 eV. Sorted afterwards, those with a face that is said to be made neutral by a partly filled plane, or with a warning of a field, did no better than predicting no change, and those with a gap of over 6 eV were about 1.2 eV off. The work and the dipole are unchecked. About a fifth of the library was added after this comparison: most of its magnets, ordered alloys and semimetals, every crystal of over 24 atoms, and those with Pr, Nd or a noble gas.", "properties": {"valence offset": {"bar": "missed, with a mean error in a change of 0.92 eV, against a bar of 0.35 and 1.76 for predicting no change", "least_change_taken_as_resolved": "0.95 eV"}, "conduction offset": {"bar": "missed, with a mean error in a change of 0.70 eV, against a bar of 0.35 and 1.42 for predicting no change", "least_change_taken_as_resolved": "0.95 eV"}}}, "known_limit": "Our DFT code often warns that a k-mesh, which is shifted off Γ, lacks the crystal's symmetry. For 107 bulk crystals with that warning, the HSE06 gaps were within 0.1 eV of VASP's. Its effect on the slabs is untested.", "warnings": ["Nothing tests how far the two crystals would react in time, or whether this interface could be grown. Other faces, endings or oxygen contents can give very different values."], "caution": "Some of these results are doubtful; see the notes after them.", "substrate": {"formula": "OsAl2", "space_group": "I4/mmm", "lattice_lengths_A": [3.149, 3.149, 8.285], "face": "(101)", "cells_in_the_ending": 1, "outer_planes_before_relaxing": "Al, Os at 1.0 Å, Al at 2.0 Å, Al at 2.9 Å", "on_the_relaxed_bare_face": "each element's outermost atom lies at a depth of 0.0 Å for Al and 1.0 Å for Os", "hse06_gap_eV": 1.03, "r2scan_rvv10_gap_without_spin_orbit_coupling_eV": 0.5, "spin_orbit_coupling_included": true, "bare_ionisation_energy_eV": 4.5, "bare_electron_affinity_eV": 3.47}, "film": {"formula": "La2O2Te", "space_group": "I4/mmm", "lattice_lengths_A": [4.113, 4.113, 13.07], "face": "(101)", "cells_in_the_ending": 1, "outer_planes_before_relaxing": "La, O at 0.4 Å, Te at 1.3 Å, O at 2.3 Å", "on_the_relaxed_bare_face": "each element's outermost atom lies at a depth of 0.0 Å for La, 0.1 Å for O and 1.1 Å for Te", "note": "The lattice lengths are the unstrained crystal's, and the bare levels the strained film's.", "hse06_gap_eV": 2.62, "r2scan_rvv10_gap_without_spin_orbit_coupling_eV": 2.46, "spin_orbit_coupling_included": true, "bare_ionisation_energy_eV": 2.99, "bare_electron_affinity_eV": 0.37}, "fit": "3 cells of La₂O₂Te(101) on 6 of OsAl₂(101), with [13-1] along [15-1], in 83.7 Å² and 219 atoms; the film is strained by +3.5% and −4.3% in the plane and +0.6% along its normal", "values": {"valence_offset_eV": -1.34, "conduction_offset_eV": 0.24, "work_of_separation_J_per_m2": 1.83, "shortest_distance_across_A": 1.77, "interface_dipole_eV": -2.85, "alignment": "straddling (type I), with the lower conduction edge in OsAl₂ and the higher valence edge in OsAl₂"}, "standard_errors": {}, "definitions": {"valence_offset_eV": "The film's valence edge less the substrate's.", "conduction_offset_eV": "The film's conduction edge less the substrate's.", "work_of_separation_J_per_m2": "The energy to part the interface into two relaxed slabs, with the film still strained.", "shortest_distance_across_A": "The shortest distance between an atom of the substrate and one of the film.", "interface_dipole_eV": "How far joining raises the film's levels against the substrate's, from where a common vacuum level puts them."}, "search": ["the learned potential PET-MAD, with D3's dispersion, relaxed 32 placings, and has a work of separation of 1.79 J/m² for this one", "OsAl₂ ends, before relaxing and in one cell of its face, in Al, Os at 1.0 Å, Al at 2.0 Å, Al at 2.9 Å", "La₂O₂Te ends, before relaxing and in one cell of its face, in La, O at 0.4 Å, Te at 1.3 Å, O at 2.3 Å"], "other_endings": [], "bonding": "shortest distance across 1.77 Å (O–Al, the film's atom first); contacts within 1.17 times their covalent radii and 0.7 Å of both atoms' shortest: O–Al 3.6 per nm² at 1.77–1.81 Å, Te–Al 2.4 per nm² at 2.86–3.02 Å, La–Al 6.0 per nm² at 3.01–3.69 Å, La–Os 7.2 per nm² at 3.10–3.71 Å", "structure": {"cell_A": [[-7.873, 4.432, 0.0], [-3.149, -8.863, 0.0], [0.0, 0.0, 56.0]], "symbols": "Al Os Al Al Os Al Al Os Al Al Os Al Al Os Al Al Os Al Al Os Al Al Os Al Al Os Al Al Os Al Al Os Al Al Os Al Al Os Al Al Os Al Al Os Al Al Os Al Al Os Al Al Os Al Al Os Al Al Os Al Al Os Al Al Os Al Al Os Al Al Os Al Al Os Al Al Os Al Al Os Al Al Os Al Al Os Al Al Os Al Al Os Al Al Os Al Al Os Al Al Os Al Al Os Al Al Os Al Al Os Al Al Os Al Al Os Al Al Os Al Al Os Al Al Os Al Al Os Al Al Os Al Al Os Al Al Os Al Al Os Al Al Os Al La O Te O La La O Te O La La O Te O La La O Te O La La O Te O La La O Te O La La O Te O La La O Te O La La O Te O La La O Te O La La O Te O La La O Te O La La O Te O La La O Te O La La O Te O La", "substrate_atoms": 144, "positions_from_the_learned_potential_A": [[-6.3, -3.67, 6.8], [-6.3, -0.95, 7.79], [-7.87, -2.76, 8.72], [-7.87, -0.31, 9.64], [-6.3, -2.11, 10.72], [-7.87, -3.92, 11.68], [-7.87, -1.46, 12.65], [-6.3, -3.27, 13.65], [-6.3, -0.65, 14.65], [-7.87, -2.58, 15.6], [-6.3, -4.39, 16.6], [-6.3, -1.77, 17.59], [-7.87, -3.7, 18.54], [-7.87, -1.08, 19.54], [-6.3, -2.88, 20.54], [-6.3, -0.38, 21.49], [-7.87, -2.19, 22.48], [-6.3, -4.0, 23.48], [-6.29, -1.55, 24.43], [-7.88, -3.36, 25.39], [-7.86, -0.73, 26.39], [-6.26, -2.72, 27.32], [-7.9, -4.48, 28.31], [-7.9, -2.09, 29.2], [-3.15, -3.67, 6.8], [-3.15, -0.95, 7.79], [-4.72, -2.76, 8.72], [-4.72, -0.31, 9.64], [-3.15, -2.11, 10.72], [-4.72, -3.92, 11.68], [-4.72, -1.46, 12.65], [-3.15, -3.27, 13.65], [-3.15, -0.65, 14.65], [-4.72, -2.58, 15.6], [-3.15, -4.39, 16.6], [-3.15, -1.77, 17.59], [-4.72, -3.7, 18.54], [-4.72, -1.08, 19.54], [-3.15, -2.88, 20.54], [-3.15, -0.38, 21.49], [-4.72, -2.19, 22.48], [-3.15, -4.0, 23.48], [-3.14, -1.54, 24.45], [-4.71, -3.36, 25.38], [-4.73, -0.67, 26.42], [-3.06, -2.64, 27.4], [-4.65, -4.4, 28.33], [-4.82, -1.87, 29.39], [-4.72, 0.76, 6.8], [-7.87, -5.38, 7.79], [-6.3, 1.68, 8.72], [-9.45, -4.74, 9.64], [-4.72, 2.32, 10.72], [-6.3, 0.51, 11.68], [-6.3, 2.97, 12.65], [-4.72, 1.16, 13.65], [-7.87, -5.08, 14.65], [-6.3, 1.85, 15.6], [-4.72, 0.04, 16.6], [-7.87, -6.2, 17.59], [-6.3, 0.73, 18.54], [-6.3, 3.36, 19.54], [-4.72, 1.55, 20.54], [-7.87, -4.82, 21.49], [-6.3, 2.24, 22.48], [-4.72, 0.43, 23.48], [-7.87, -5.96, 24.45], [-6.3, 1.11, 25.43], [-9.46, -5.19, 26.44], [-4.76, 1.78, 27.65], [-6.33, -0.26, 28.3], [-6.31, 3.55, 30.1], [-7.87, 0.76, 6.8], [-7.87, 3.48, 7.79], [-1.57, -2.76, 8.72], [-1.57, -0.31, 9.64], [-7.87, 2.32, 10.72], [-1.57, -3.92, 11.68], [-1.57, -1.46, 12.65], [-7.87, 1.16, 13.65], [-7.87, 3.79, 14.65], [-1.57, -2.58, 15.6], [-7.87, 0.04, 16.6], [-7.87, 2.67, 17.59], [-1.57, -3.7, 18.54], [-1.57, -1.08, 19.54], [-7.87, 1.55, 20.54], [-7.87, 4.05, 21.49], [-1.57, -2.19, 22.48], [-7.87, 0.43, 23.48], [-7.88, 2.9, 24.45], [-1.57, -3.34, 25.41], [-1.57, -0.68, 26.46], [-7.86, 1.75, 27.62], [-9.4, -0.22, 28.26], [-1.6, -1.3, 29.75], [-1.57, 0.76, 6.8], [-4.72, -5.38, 7.79], [-3.15, 1.68, 8.72], [-6.3, -4.74, 9.64], [-4.72, -6.54, 10.72], [-3.15, 0.51, 11.68], [-6.3, -5.89, 12.65], [-4.72, -7.7, 13.65], [-4.72, -5.08, 14.65], [-6.3, -7.01, 15.6], [-1.57, 0.04, 16.6], [-4.72, -6.2, 17.59], [-3.15, 0.73, 18.54], [-6.3, -5.51, 19.54], [-4.72, -7.32, 20.54], [-4.72, -4.82, 21.49], [-6.3, -6.63, 22.48], [-1.57, 0.43, 23.48], [-4.73, -5.97, 24.44], [-3.15, 1.12, 25.43], [-6.29, -5.21, 26.48], [-4.74, -7.06, 27.7], [-3.19, -0.14, 28.32], [-6.27, -4.85, 30.04], [-9.45, -3.67, 6.8], [-9.45, -0.95, 7.79], [-3.15, -7.19, 8.72], [-3.15, -4.74, 9.64], [-9.45, -2.11, 10.72], [-3.15, -8.36, 11.68], [-3.15, -5.89, 12.65], [-9.45, -3.27, 13.65], [-9.45, -0.65, 14.65], [-3.15, -7.01, 15.6], [-9.45, -4.39, 16.6], [-9.45, -1.77, 17.59], [-3.15, -8.13, 18.54], [-3.15, -5.51, 19.54], [-9.45, -2.88, 20.54], [-9.45, -0.38, 21.49], [-3.15, -6.63, 22.48], [-9.45, -4.0, 23.48], [-9.45, -1.55, 24.44], [-3.16, -7.77, 25.41], [-3.17, -5.16, 26.43], [-9.61, -2.69, 27.45], [-7.88, 4.28, 28.32], [-2.97, -3.7, 29.99], [-8.68, -3.82, 49.2], [-6.97, 3.3, 49.08], [-4.01, 0.71, 48.08], [-8.4, -4.54, 47.09], [-6.64, 2.44, 46.82], [-5.37, -1.4, 45.46], [-7.28, 4.08, 45.13], [-4.39, 1.81, 44.17], [-5.16, -1.93, 43.19], [-7.08, 3.6, 42.8], [-5.79, -0.27, 41.58], [-3.51, -0.64, 41.2], [-7.96, -5.85, 40.22], [-5.59, -0.74, 39.24], [-3.31, -1.11, 38.86], [-6.22, 0.93, 37.63], [-3.94, 0.56, 37.25], [-8.39, -4.66, 36.27], [-6.01, 0.47, 35.32], [-3.73, 0.02, 34.96], [-6.58, 2.22, 33.81], [-4.37, 1.67, 33.36], [-8.75, -3.4, 32.38], [-6.27, 2.17, 31.28], [-4.18, 0.99, 31.01], [-1.33, -0.87, 49.2], [-2.77, -2.61, 49.08], [-7.68, -0.77, 48.08], [-1.05, -1.59, 47.09], [-2.44, -3.46, 46.82], [-9.05, -2.88, 45.46], [-3.08, -1.83, 45.13], [-8.06, 0.33, 44.17], [-8.83, -3.41, 43.19], [-2.88, -2.31, 42.8], [-9.46, -1.74, 41.58], [-7.19, -2.12, 41.2], [-8.49, 1.53, 40.22], [-9.26, -2.21, 39.24], [-6.98, -2.59, 38.86], [-2.02, -4.98, 37.63], [-7.61, -0.92, 37.25], [-1.04, -1.7, 36.27], [-9.69, -1.03, 35.3], [-7.42, -1.36, 34.9], [-2.52, -3.85, 33.74], [-8.03, 0.42, 33.36], [-1.47, -0.65, 32.46], [-2.41, -4.42, 31.5], [-7.9, 0.43, 30.98], [-5.01, -2.35, 49.2], [-6.44, -4.08, 49.08], [-3.48, -6.68, 48.08], [-4.73, -3.06, 47.09], [-6.12, -4.94, 46.82], [-1.7, 0.07, 45.46], [-6.75, -3.3, 45.13], [-3.86, -5.58, 44.17], [-1.49, -0.46, 43.19], [-6.56, -3.78, 42.8], [-5.26, -7.65, 41.58], [-2.99, -8.03, 41.2], [-4.29, -4.38, 40.22], [-1.91, 0.74, 39.24], [-10.66, -4.06, 38.86], [-5.69, -6.45, 37.63], [-3.42, -6.83, 37.25], [-4.71, -3.18, 36.27], [-5.5, -6.97, 35.32], [-3.2, -7.36, 34.95], [-6.1, -5.36, 33.7], [-3.88, -5.79, 33.32], [-5.19, -2.01, 32.26], [-5.92, -5.98, 31.35], [-3.54, -6.57, 30.93]], "relaxed_positions_A": [[-6.3, -3.67, 6.8], [-6.3, -0.95, 7.79], [-7.87, -2.76, 8.72], [-7.87, -0.31, 9.64], [-6.3, -2.11, 10.72], [-7.87, -3.92, 11.68], [-7.87, -1.46, 12.65], [-6.3, -3.27, 13.65], [-6.3, -0.65, 14.65], [-7.87, -2.58, 15.6], [-6.3, -4.39, 16.6], [-6.3, -1.77, 17.59], [-7.87, -3.7, 18.54], [-7.87, -1.08, 19.54], [-6.3, -2.88, 20.54], [-6.3, -0.38, 21.49], [-7.87, -2.19, 22.48], [-6.3, -4.0, 23.48], [-6.3, -1.52, 24.42], [-7.88, -3.34, 25.4], [-7.87, -0.72, 26.37], [-6.26, -2.69, 27.32], [-7.98, -4.47, 28.34], [-7.94, -2.07, 29.18], [-3.15, -3.67, 6.8], [-3.15, -0.95, 7.79], [-4.72, -2.76, 8.72], [-4.72, -0.31, 9.64], [-3.15, -2.11, 10.72], [-4.72, -3.92, 11.68], [-4.72, -1.46, 12.65], [-3.15, -3.27, 13.65], [-3.15, -0.65, 14.65], [-4.72, -2.58, 15.6], [-3.15, -4.39, 16.6], [-3.15, -1.77, 17.59], [-4.72, -3.7, 18.54], [-4.72, -1.08, 19.54], [-3.15, -2.88, 20.54], [-3.15, -0.38, 21.49], [-4.72, -2.19, 22.48], [-3.15, -4.0, 23.48], [-3.14, -1.51, 24.44], [-4.71, -3.33, 25.4], [-4.72, -0.68, 26.38], [-3.07, -2.63, 27.4], [-4.63, -4.37, 28.37], [-4.82, -1.89, 29.42], [-4.72, 0.76, 6.8], [-7.87, -5.38, 7.79], [-6.3, 1.68, 8.72], [-9.45, -4.74, 9.64], [-4.72, 2.32, 10.72], [-6.3, 0.51, 11.68], [-6.3, 2.97, 12.65], [-4.72, 1.16, 13.65], [-7.87, -5.08, 14.65], [-6.3, 1.85, 15.6], [-4.72, 0.04, 16.6], [-7.87, -6.2, 17.59], [-6.3, 0.73, 18.54], [-6.3, 3.36, 19.54], [-4.72, 1.55, 20.54], [-7.87, -4.82, 21.49], [-6.3, 2.24, 22.48], [-4.72, 0.43, 23.48], [-7.86, -5.94, 24.44], [-6.3, 1.14, 25.45], [-9.46, -5.16, 26.37], [-4.75, 1.77, 27.53], [-6.3, -0.27, 28.31], [-6.32, 3.47, 30.11], [-7.87, 0.76, 6.8], [-7.87, 3.48, 7.79], [-1.57, -2.76, 8.72], [-1.57, -0.31, 9.64], [-7.87, 2.32, 10.72], [-1.57, -3.92, 11.68], [-1.57, -1.46, 12.65], [-7.87, 1.16, 13.65], [-7.87, 3.79, 14.65], [-1.57, -2.58, 15.6], [-7.87, 0.04, 16.6], [-7.87, 2.67, 17.59], [-1.57, -3.7, 18.54], [-1.57, -1.08, 19.54], [-7.87, 1.55, 20.54], [-7.87, 4.05, 21.49], [-1.57, -2.19, 22.48], [-7.87, 0.43, 23.48], [-7.88, 2.92, 24.42], [-1.57, -3.31, 25.42], [-1.56, -0.67, 26.41], [-7.88, 1.76, 27.51], [-9.36, -0.18, 28.29], [-1.54, -1.34, 29.76], [-1.57, 0.76, 6.8], [-4.72, -5.38, 7.79], [-3.15, 1.68, 8.72], [-6.3, -4.74, 9.64], [-4.72, -6.54, 10.72], [-3.15, 0.51, 11.68], [-6.3, -5.89, 12.65], [-4.72, -7.7, 13.65], [-4.72, -5.08, 14.65], [-6.3, -7.01, 15.6], [-1.57, 0.04, 16.6], [-4.72, -6.2, 17.59], [-3.15, 0.73, 18.54], [-6.3, -5.51, 19.54], [-4.72, -7.32, 20.54], [-4.72, -4.82, 21.49], [-6.3, -6.63, 22.48], [-1.57, 0.43, 23.48], [-4.73, -5.93, 24.44], [-3.15, 1.15, 25.47], [-6.29, -5.17, 26.48], [-4.7, -7.05, 27.59], [-3.18, -0.16, 28.33], [-6.29, -4.93, 30.01], [-9.45, -3.67, 6.8], [-9.45, -0.95, 7.79], [-3.15, -7.19, 8.72], [-3.15, -4.74, 9.64], [-9.45, -2.11, 10.72], [-3.15, -8.36, 11.68], [-3.15, -5.89, 12.65], [-9.45, -3.27, 13.65], [-9.45, -0.65, 14.65], [-3.15, -7.01, 15.6], [-9.45, -4.39, 16.6], [-9.45, -1.77, 17.59], [-3.15, -8.13, 18.54], [-3.15, -5.51, 19.54], [-9.45, -2.88, 20.54], [-9.45, -0.38, 21.49], [-3.15, -6.63, 22.48], [-9.45, -4.0, 23.48], [-9.45, -1.51, 24.43], [-3.16, -7.75, 25.42], [-3.16, -5.13, 26.43], [-9.56, -2.65, 27.34], [-7.85, 4.28, 28.32], [-2.95, -3.67, 30.03], [-8.7, -3.82, 49.3], [-6.99, 3.3, 49.19], [-4.02, 0.71, 48.19], [-8.42, -4.54, 47.2], [-6.66, 2.45, 46.92], [-5.39, -1.4, 45.56], [-7.29, 4.08, 45.24], [-4.4, 1.81, 44.27], [-5.18, -1.93, 43.3], [-7.1, 3.6, 42.91], [-5.81, -0.26, 41.69], [-3.53, -0.64, 41.31], [-7.98, -5.85, 40.33], [-5.6, -0.73, 39.35], [-3.33, -1.11, 38.96], [-6.23, 0.93, 37.74], [-3.96, 0.56, 37.36], [-8.4, -4.65, 36.38], [-6.04, 0.5, 35.41], [-3.76, 0.05, 35.03], [-6.61, 2.24, 33.86], [-4.39, 1.68, 33.4], [-8.79, -3.45, 32.53], [-6.3, 2.06, 31.25], [-4.14, 0.94, 31.07], [-1.35, -0.87, 49.3], [-2.79, -2.6, 49.19], [-7.7, -0.77, 48.19], [-1.07, -1.58, 47.2], [-2.46, -3.46, 46.92], [-9.06, -2.88, 45.56], [-3.09, -1.83, 45.24], [-8.08, 0.34, 44.27], [-8.85, -3.41, 43.3], [-2.9, -2.3, 42.91], [-9.48, -1.74, 41.69], [-7.21, -2.12, 41.31], [-8.5, 1.53, 40.33], [-9.28, -2.21, 39.35], [-7.0, -2.58, 38.96], [-2.03, -4.97, 37.74], [-7.63, -0.92, 37.36], [-1.06, -1.7, 36.38], [-9.72, -1.0, 35.39], [-7.44, -1.34, 34.99], [-2.55, -3.81, 33.82], [-8.07, 0.43, 33.44], [-1.48, -0.62, 32.53], [-2.45, -4.37, 31.58], [-7.88, 0.25, 31.09], [-5.02, -2.34, 49.3], [-6.46, -4.08, 49.19], [-3.5, -6.68, 48.19], [-4.75, -3.06, 47.2], [-6.13, -4.94, 46.92], [-1.72, 0.07, 45.56], [-6.77, -3.3, 45.24], [-3.88, -5.57, 44.27], [-1.5, -0.45, 43.3], [-6.58, -3.78, 42.91], [-5.28, -7.65, 41.69], [-3.01, -8.02, 41.31], [-4.3, -4.38, 40.33], [-1.93, 0.74, 39.35], [-10.68, -4.06, 38.96], [-5.71, -6.45, 37.74], [-3.43, -6.83, 37.36], [-4.73, -3.18, 36.38], [-5.53, -6.94, 35.4], [-3.23, -7.33, 35.03], [-6.12, -5.35, 33.73], [-3.89, -5.78, 33.38], [-5.2, -1.94, 32.42], [-5.91, -6.0, 31.36], [-3.48, -6.52, 31.01]], "largest_force_eV_per_A": 0.016}, "notes_on_the_results": {"warnings": ["Alone, the slab of OsAl₂ has states deep in its gap, as a face that isn't fully reconstructed does. Its bare levels, the dipole and the work may therefore be far from a real surface's, and so may the line-up where the crystals hardly bond.", "The joined cell has next to no gap in r²SCAN, so the offsets depend on how the states there are filled.", "The joined cell has rearranged, moving an atom of Al in OsAl₂ by 2.7 Å, and another search could end elsewhere."]}, "run_times": ["structure search with the learned potential PET-MAD and D3 (219 atoms): 433 s on 16 vCPUs (AMD EPYC).", "r²SCAN+rVV10 potentials and edges of a bulk crystal in our DFT code, 2 runs (3 to 5 atoms): 3 to 6 s each on 16 vCPUs (AMD EPYC).", "HSE06 band edges of a bulk crystal in our DFT code, 2 runs (3 to 5 atoms): 5 to 17 s each on 16 vCPUs (AMD EPYC, Intel Xeon).", "r²SCAN+rVV10 relaxation of a slab in our DFT code, 3 runs (75 to 219 atoms): 56 to 1,442 s each on 16 vCPUs (AMD EPYC, Intel Xeon).", "r²SCAN+rVV10 single point of a slab in our DFT code, 3 runs (75 to 219 atoms): 51 to 345 s each on 16 vCPUs (AMD EPYC, Intel Xeon)."]}